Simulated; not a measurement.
{"formula": "Rb3NiH5", "space_group": "P4/mbm", "property": "effective masses", "method": {"name": "r²SCAN without spin–orbit coupling or phonons, as the bare bands' conductivity masses, averaged over each edge's carriers at 300 K", "program": "The DFT code and BoltzTraP2 26.3.1"}, "notes": ["A carrier's mass is the harmonic mean over directions.", "The distance to the next band is the least at one k-point, among the states within 0.1 eV of the edge.", "Spin–orbit coupling splits a degenerate valence top, and can make the holes' density-of-states mass lighter.", "Coordinates of k are in the reciprocal axes of the conventional cell.", "The remaining notes are on the crystal's structure and ground state.", "The gap in r²SCAN is typically 20 to 30% too narrow, by our tests."], "caution": "Some of these results are doubtful; see the notes after them.", "structure": {"cell": {"a": 7.627, "c": 5.885}, "sites": [["Rb", "2a", 0, 0, 0], ["Rb", "4h", 0.1826, 0.6826, 0.5], ["Ni", "2d", 0, 0.5, 0], ["H", "2b", 0, 0, 0.5], ["H", "8k", 0.399, 0.899, 0.1821]], "relaxed_in": "r²SCAN", "starting_structure": "a guess, made by putting other elements into another crystal's structure, and relaxing or resizing it with learned potentials"}, "values": {"electron_mass_mₑ": 1.3, "electron_masses_by_direction_mₑ": {"in the ab plane": 1.5, "along c": 0.97}, "electron_density_of_states_mass_mₑ": 3.3, "effective_density_of_conduction_states_at_300_K_per_cm3": 1.5e+20, "conduction_bottom_at": "near k = (0.33, 0.33, 0)", "distance_to_the_next_conduction_band_eV": 0.0, "hole_mass_mₑ": 20, "hole_masses_by_direction_mₑ": {"in the ab plane": 25, "along c": 15}, "hole_density_of_states_mass_mₑ": 19, "effective_density_of_valence_states_at_300_K_per_cm3": 2e+21, "valence_top_at": "A", "distance_to_the_next_valence_band_eV": 0.0}, "ground_state": {"method": "r²SCAN", "program": "dft", "energy_above_hull_meV_per_atom": 17, "magnetic_order": "none"}, "notes_on_the_results": {"notes": ["Two bands meet at the valence top, to within 5 meV."], "on_the_method": {"known_error": "We have no test on bands as narrow as its holes', whose masses depend strongly on the functional, and whose real carriers often hop as small polarons."}}, "run_times": {"this_property": ["r²SCAN single point with band energies, 2 runs (18 atoms, 36 k-points): 13 s (bands at 1 k-point) and 20 s (bands at 26 k-points) on 4 vCPUs (Intel Xeon).", "r²SCAN single point with band energies, 5 runs (18 atoms, 36 k-points): from 8 s (bands at 107 k-points) to 20 s (bands at 320 k-points) on 16 vCPUs, summing to 66 s.", "BoltzTraP2, band interpolation and Boltzmann transport (18 atoms, 9 bands, 483 irreducible k-points): 14 s on 4 vCPUs (AMD EPYC).", "Together these used 21 vCPU-minutes."]}}